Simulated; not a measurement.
{"series": "Wet etching by H₂O₂ with HCl, as an oxidant, with 3 further water molecules: M(OH)₂ with two M′H₃ groups, one of which leaves", "what_changes": "the elements M and M′", "about": "These values are gathered from the members' own records, and the series may have further members that aren't given here. A pair of members is compared in the methods that have both. The methods disagree on it if two put it in opposite orders, each by more than any stated margin, and it's otherwise too close to tell if one is within that margin. Signs are counted likewise. A percentage is null where the mean size is within the margin. Agreement between methods doesn't show that they're right.", "quantities": [{"quantity": "the free-energy barrier at 25 °C, in kJ/mol, as the largest rise from the separate reactants, their complex or an intermediate", "methods_and_checks": ["Each cluster is a free molecule, whose name gives the bond that breaks after a dash, or as atoms 1 and 2 of its SMILES, and one step's rate isn't a film's etch rate. The functionals' values are def2-TZVPD single points by PySCF 2.15.1, in SMD water unless another continuum is named, on B3LYP-D4's structures, which a learned potential proposed, and with B3LYP-D4's vibrations. Any CCSD(T) is Psi4 1.11's DLPNO, with MP2's correction to the basis limit and ωB97M-V's solvation. The separate reactants are the cluster alone, and the etchant with its waters, each at 1 mol/L but for water, which is pure. Every method's barrier is along the path whose top is the lowest found by ωB97M-V, though it may start from a minimum beside that path, and every method's highest free energy is on that same path, which needn't be the lowest by the other methods. These calculations missed their check against measurements. ωB97M-V's barriers are 13 kJ/mol (17%) off on average for molecules in water, and order 49 of 53 clearly different pairs rightly, but its differences are about as far off as the measured ones are large. Against films' etch rates it's 27 kJ/mol (30%) off for Si, Ge and their compounds, and 44 (54%) too low for metals' oxides. It orders only 24 of 35 clear pairs of films rightly, and wrongly makes nitride faster than silica in dilute HF, and Ge slower than Si in H₂O₂.", "In our oxidations by peroxides, ωB97M-V is on average 14 kJ/mol (about 12% of the barrier) above CCSD(T) at 100 highest saddles whose O–O is over 1.7 Å, by up to 49, but on average level with it at 292 shorter ones. So a barrier with a long O–O is probably too high, and its choice between two mechanisms with unlike O–O lengths is unreliable.", "The products' complex is the lowest oxidised form that was found, which may lie further steps beyond the last saddle.", "The etchant's parts start together, and the cost of bringing them together from a dilute bath is left out."], "members": [{"member": "Si(SiH₃)(OH)₂–SiH₃", "note": "Oxidation in several steps. Its zero leaves out the coming together of Cl⁻, H₃O⁺ and H₂O₂ from a dilute bath, whose free energy is +42 kJ/mol by ωB97M-V at 1 mol/L, from three waters round each.", "ωB97M-V": 89.1, "PBE0-D3(BJ)": 72.9, "r²SCAN-D4": 51.8, "LC-ωPBE-D3(BJ)": 106.7, "ωB97M-V in C-PCM": 84.7}, {"member": "Si(GeH₃)(OH)₂–GeH₃", "note": "Oxidation in several steps. Its zero leaves out the coming together of Cl⁻, H₃O⁺ and H₂O₂ from a dilute bath, whose free energy is +42 kJ/mol by ωB97M-V at 1 mol/L, from three waters round each.", "ωB97M-V": 95.3, "PBE0-D3(BJ)": 78.8, "r²SCAN-D4": 50.8, "LC-ωPBE-D3(BJ)": 109.9, "ωB97M-V in C-PCM": 95.1}, {"member": "Ge(SiH₃)(OH)₂–SiH₃", "note": "Oxidation in several steps. Its zero leaves out the coming together of Cl⁻, H₃O⁺ and H₂O₂ from a dilute bath, whose free energy is +42 kJ/mol by ωB97M-V at 1 mol/L, from three waters round each.", "ωB97M-V": 80.5, "PBE0-D3(BJ)": 84.1, "r²SCAN-D4": 76.7, "LC-ωPBE-D3(BJ)": 112.6, "ωB97M-V in C-PCM": 79.1}], "agreement": {"margin": 4.0, "all methods": {"on_each_member's_sign": {"agree": 3, "disagree": 0}, "on_each_pair's_order": {"agree": 0, "disagree": 2, "too_close_to_tell": 1}}, "PBE0-D3(BJ) against ωB97M-V": {"on_each_member's_sign": {"agree": 3, "disagree": 0}, "on_each_pair's_order": {"agree": 1, "disagree": 2}, "mean_difference": -9.7, "mean_absolute_difference_as_percent_of_the_mean_size": 13.7, "mean_absolute_difference_in_changes_between_members_as_percent_of_their_mean_size": 135.8}, "r²SCAN-D4 against ωB97M-V": {"on_each_member's_sign": {"agree": 3, "disagree": 0}, "on_each_pair's_order": {"agree": 0, "disagree": 2, "too_close_to_tell": 1}, "mean_difference": -28.5, "mean_absolute_difference_as_percent_of_the_mean_size": 32.3, "mean_absolute_difference_in_changes_between_members_as_percent_of_their_mean_size": 275.0}, "LC-ωPBE-D3(BJ) against ωB97M-V": {"on_each_member's_sign": {"agree": 3, "disagree": 0}, "on_each_pair's_order": {"agree": 0, "disagree": 1, "too_close_to_tell": 2}, "mean_difference": 21.4, "mean_absolute_difference_as_percent_of_the_mean_size": 24.3, "mean_absolute_difference_in_changes_between_members_as_percent_of_their_mean_size": 118.2}, "ωB97M-V in C-PCM against ωB97M-V": {"on_each_member's_sign": {"agree": 3, "disagree": 0}, "on_each_pair's_order": {"agree": 3, "disagree": 0}, "mean_difference": -2.0, "mean_absolute_difference_as_percent_of_the_mean_size": 2.3, "mean_absolute_difference_in_changes_between_members_as_percent_of_their_mean_size": 28.4}}}, {"quantity": "the path's highest free energy above the separate reactants at 25 °C, in kJ/mol", "methods_and_checks": ["Each cluster is a free molecule, whose name gives the bond that breaks after a dash, or as atoms 1 and 2 of its SMILES, and one step's rate isn't a film's etch rate. The functionals' values are def2-TZVPD single points by PySCF 2.15.1, in SMD water unless another continuum is named, on B3LYP-D4's structures, which a learned potential proposed, and with B3LYP-D4's vibrations. Any CCSD(T) is Psi4 1.11's DLPNO, with MP2's correction to the basis limit and ωB97M-V's solvation. The separate reactants are the cluster alone, and the etchant with its waters, each at 1 mol/L but for water, which is pure. Every method's barrier is along the path whose top is the lowest found by ωB97M-V, though it may start from a minimum beside that path, and every method's highest free energy is on that same path, which needn't be the lowest by the other methods. These calculations missed their check against measurements. ωB97M-V's barriers are 13 kJ/mol (17%) off on average for molecules in water, and order 49 of 53 clearly different pairs rightly, but its differences are about as far off as the measured ones are large. Against films' etch rates it's 27 kJ/mol (30%) off for Si, Ge and their compounds, and 44 (54%) too low for metals' oxides. It orders only 24 of 35 clear pairs of films rightly, and wrongly makes nitride faster than silica in dilute HF, and Ge slower than Si in H₂O₂.", "In our oxidations by peroxides, ωB97M-V is on average 14 kJ/mol (about 12% of the barrier) above CCSD(T) at 100 highest saddles whose O–O is over 1.7 Å, by up to 49, but on average level with it at 292 shorter ones. So a barrier with a long O–O is probably too high, and its choice between two mechanisms with unlike O–O lengths is unreliable.", "The products' complex is the lowest oxidised form that was found, which may lie further steps beyond the last saddle.", "The etchant's parts start together, and the cost of bringing them together from a dilute bath is left out."], "members": [{"member": "Si(SiH₃)(OH)₂–SiH₃", "ωB97M-V": 89.1, "PBE0-D3(BJ)": 72.9, "r²SCAN-D4": 51.8, "LC-ωPBE-D3(BJ)": 106.7, "ωB97M-V in C-PCM": 84.7}, {"member": "Si(GeH₃)(OH)₂–GeH₃", "ωB97M-V": 95.3, "PBE0-D3(BJ)": 78.8, "r²SCAN-D4": 50.8, "LC-ωPBE-D3(BJ)": 109.9, "ωB97M-V in C-PCM": 95.1}, {"member": "Ge(SiH₃)(OH)₂–SiH₃", "ωB97M-V": 80.5, "PBE0-D3(BJ)": 78.5, "r²SCAN-D4": 71.7, "LC-ωPBE-D3(BJ)": 112.2, "ωB97M-V in C-PCM": 75.7}], "agreement": {"margin": 4.0, "all methods": {"on_each_member's_sign": {"agree": 3, "disagree": 0}, "on_each_pair's_order": {"agree": 0, "disagree": 2, "too_close_to_tell": 1}}, "PBE0-D3(BJ) against ωB97M-V": {"on_each_member's_sign": {"agree": 3, "disagree": 0}, "on_each_pair's_order": {"agree": 1, "disagree": 1, "too_close_to_tell": 1}, "mean_difference": -11.6, "mean_absolute_difference_as_percent_of_the_mean_size": 13.1, "mean_absolute_difference_in_changes_between_members_as_percent_of_their_mean_size": 98.0}, "r²SCAN-D4 against ωB97M-V": {"on_each_member's_sign": {"agree": 3, "disagree": 0}, "on_each_pair's_order": {"agree": 0, "disagree": 2, "too_close_to_tell": 1}, "mean_difference": -30.2, "mean_absolute_difference_as_percent_of_the_mean_size": 34.2, "mean_absolute_difference_in_changes_between_members_as_percent_of_their_mean_size": 241.2}, "LC-ωPBE-D3(BJ) against ωB97M-V": {"on_each_member's_sign": {"agree": 3, "disagree": 0}, "on_each_pair's_order": {"agree": 0, "disagree": 1, "too_close_to_tell": 2}, "mean_difference": 21.3, "mean_absolute_difference_as_percent_of_the_mean_size": 24.1, "mean_absolute_difference_in_changes_between_members_as_percent_of_their_mean_size": 115.5}, "ωB97M-V in C-PCM against ωB97M-V": {"on_each_member's_sign": {"agree": 3, "disagree": 0}, "on_each_pair's_order": {"agree": 3, "disagree": 0}, "mean_difference": -3.13, "mean_absolute_difference_as_percent_of_the_mean_size": 3.5, "mean_absolute_difference_in_changes_between_members_as_percent_of_their_mean_size": 31.1}}}]}